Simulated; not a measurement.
{"material": "amorphous Si₅₀Ta₄₄Ti₆ oxynitride with 10% N", "family": "silicate, aluminate and oxynitride glasses", "design": {"Al": 0, "Mg": 0, "Sr": 0, "La": 0, "Y": 0, "Sc": 0, "Ta": 44, "Ti": 6, "nitrogen": 10}, "nominal_atomic_percent": {"Si": 16.05, "Ta": 14.13, "Ti": 1.93, "O": 61.1, "N": 6.79}, "method": "One small cell of this glass, which a learned potential quenched from the melt. r²SCAN in the DFT code relaxed the atoms without spin, in a cell whose volume the potential had set, and HSE06 was run on the result. A gap lies between a cell's highest filled and lowest empty levels at Γ, so tail and defect states count. The formation energy is from the elements' crystals and O₂ and N₂ molecules, with no correction. The quench is many orders of magnitude faster than any real melt's, and the glass has no hydrogen or pores, so a deposited film may be denser or lighter. This composition may crystallise, unmix or lose nitrogen when it is really melted.", "check_against_measurements": "None of these values has been checked against measurements.", "atoms_in_the_cell": {"N": 5, "O": 48, "Si": 13, "Ta": 11, "Ti": 1}, "shows_crystalline_order": false, "formation_energy_ev_per_atom": -2.72, "r2scan_gap_ev": 3.198, "hse06_gap_ev": 4.372, "relaxation": {"converged": true, "steps": 6, "energy_change_ev": -0.309, "largest_force_left_ev_per_angstrom": 0.045}, "structure_from_the_learned_potential": {"cubic_cell_side_angstrom": 10.659, "positions_angstrom": {"N": [[1.205, 3.761, 8.448], [3.537, 4.194, 7.007], [6.983, 10.583, 5.783], [1.712, 0.089, 4.241], [5.297, 3.895, 1.939]], "O": [[3.276, 10.211, 6.474], [3.434, 8.845, 8.852], [9.404, 2.469, 9.102], [0.381, 9.111, 2.553], [3.066, 6.239, 1.382], [6.55, 1.5, 3.454], [8.418, 7.271, 8.797], [4.544, 0.349, 4.406], [8.551, 8.683, 4.105], [7.833, 1.508, 0.445], [4.869, 6.287, 5.703], [1.012, 8.926, 7.854], [5.208, 1.645, 0.392], [7.598, 6.536, 6.337], [2.164, 7.117, 6.166], [4.949, 8.156, 0.104], [6.232, 4.468, 7.015], [4.34, 6.363, 8.869], [3.273, 0.816, 9.384], [5.551, 2.237, 5.977], [10.239, 6.902, 6.947], [9.713, 7.411, 0.938], [0.414, 3.243, 0.338], [7.841, 3.635, 2.068], [8.396, 6.286, 2.831], [2.962, 2.012, 5.651], [6.679, 4.928, 4.426], [5.743, 0.424, 8.654], [6.036, 8.485, 8.303], [1.39, 4.558, 5.701], [1.976, 0.183, 1.498], [9.693, 0.056, 5.114], [1.307, 1.11, 7.602], [3.206, 4.278, 10.496], [10.471, 1.496, 2.953], [7.147, 5.815, 0.51], [5.553, 6.806, 2.611], [4.952, 2.804, 8.639], [3.118, 8.853, 2.74], [9.721, 4.99, 9.72], [0.337, 6.681, 3.819], [0.268, 2.245, 5.429], [10.308, 0.701, 0.111], [1.633, 6.438, 8.623], [2.297, 2.806, 2.04], [8.345, 0.013, 8.927], [3.248, 5.031, 3.676], [8.537, 8.912, 6.768]], "Si": [[6.346, 5.612, 5.861], [8.944, 1.135, 9.958], [8.704, 7.329, 7.181], [10.539, 3.576, 9.494], [1.087, 7.362, 7.381], [5.073, 3.339, 7.101], [0.194, 0.959, 4.471], [4.732, 7.932, 9.122], [8.413, 9.757, 5.316], [3.114, 0.482, 5.139], [5.953, 1.014, 4.936], [4.784, 1.417, 9.506], [1.792, 9.831, 2.774]], "Ta": [[2.381, 10.274, 8.102], [6.866, 5.24, 2.552], [2.88, 5.0, 8.823], [3.024, 5.538, 5.476], [1.575, 2.89, 6.671], [8.721, 6.385, 10.419], [9.811, 7.637, 2.981], [3.43, 4.287, 1.836], [6.562, 2.27, 1.709], [4.174, 7.631, 1.734], [0.793, 1.678, 1.365]], "Ti": [[6.957, 10.048, 7.838]]}}, "structure_relaxed_by_dft": {"cubic_cell_side_angstrom": 10.659, "positions_angstrom": {"N": [[1.225, 3.747, 8.453], [3.524, 4.216, 6.995], [7.008, 10.617, 5.807], [1.742, 0.105, 4.239], [5.254, 3.851, 1.93]], "O": [[3.247, 10.204, 6.511], [3.455, 8.862, 8.807], [9.436, 2.416, 9.124], [0.393, 9.134, 2.598], [3.083, 6.275, 1.32], [6.528, 1.485, 3.447], [8.438, 7.282, 8.766], [4.552, 0.334, 4.457], [8.555, 8.714, 4.111], [7.827, 1.506, 0.486], [4.847, 6.234, 5.701], [0.968, 8.903, 7.85], [5.215, 1.609, 0.356], [7.596, 6.541, 6.312], [2.158, 7.145, 6.156], [4.966, 8.153, 0.084], [6.247, 4.468, 7.025], [4.317, 6.365, 8.88], [3.247, 0.831, 9.374], [5.555, 2.247, 5.979], [10.238, 6.879, 6.916], [9.73, 7.349, 0.939], [0.456, 3.183, 0.34], [7.791, 3.628, 2.067], [8.366, 6.303, 2.892], [2.977, 2.011, 5.703], [6.646, 4.929, 4.418], [5.72, 0.45, 8.585], [6.041, 8.483, 8.292], [1.408, 4.578, 5.669], [2.013, 0.171, 1.494], [9.714, 0.064, 5.115], [1.301, 1.113, 7.573], [3.168, 4.276, 10.5], [10.482, 1.494, 2.958], [7.228, 5.853, 0.534], [5.555, 6.808, 2.608], [4.914, 2.812, 8.622], [3.138, 8.84, 2.731], [9.746, 4.929, 9.754], [0.268, 6.71, 3.834], [0.296, 2.266, 5.412], [10.286, 0.673, 0.183], [1.62, 6.422, 8.614], [2.337, 2.795, 2.067], [8.324, 10.658, 8.983], [3.211, 5.098, 3.626], [8.551, 8.925, 6.768]], "Si": [[6.343, 5.604, 5.866], [8.936, 1.116, 10.004], [8.709, 7.341, 7.158], [10.57, 3.529, 9.51], [1.076, 7.352, 7.378], [5.08, 3.349, 7.09], [0.218, 0.96, 4.479], [4.725, 7.935, 9.1], [8.423, 9.774, 5.327], [3.119, 0.492, 5.178], [5.964, 1.021, 4.955], [4.747, 1.416, 9.481], [1.827, 9.821, 2.779]], "Ta": [[2.312, 10.279, 8.109], [6.9, 5.266, 2.558], [2.879, 4.992, 8.807], [2.991, 5.584, 5.432], [1.581, 2.917, 6.663], [8.77, 6.372, 10.376], [9.792, 7.681, 2.97], [3.415, 4.292, 1.819], [6.511, 2.273, 1.704], [4.202, 7.63, 1.707], [0.816, 1.637, 1.388]], "Ti": [[6.952, 10.066, 7.865]]}}, "run_times": ["a learned potential's quench at 7 K/ps in LAMMPS, 4 melts to a run, 4 runs (399 to 402 atoms): 2,807 to 2,983 s each on 4 vCPUs (AMD EPYC).", "a learned potential's quench of 6 small cells in LAMMPS (78 atoms): 239 s on 4 vCPUs (AMD EPYC).", "r²SCAN relaxation, 6 runs (78 to 81 atoms): 28 to 103 s each on 16 vCPUs (AMD EPYC, Intel Xeon).", "r²SCAN single point, 6 runs (78 to 81 atoms): 6 to 8 s each on 16 vCPUs (AMD EPYC, Intel Xeon).", "HSE06 single point, 6 runs (78 to 81 atoms): 15 to 23 s each on 16 vCPUs (AMD EPYC, Intel Xeon)."]}